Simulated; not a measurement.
{"reaction": "TaI5 + Si2H6 → Ta(SiH3)I4 + SiH3I", "what": "Silylation in the gas: I on Ta changes places with SiH3 on the Si of Si2H6.", "about": "One reaction of two uncharged molecules in the gas. The first is a precursor for atomic layer or chemical vapour deposition, a fragment of one or the product of its earlier exchanges, and the other a co-reactant, etchant, by-product or radical that it may meet. Such reactions run where doses overlap, and are only analogues of those on a surface. The reaction was listed by rule, so the same pair may react faster in another way, and its molecules may never have been made. Each is taken as a monomer, though some, such as BH3 and many of Al's, dimerise. Formulas show which atoms are joined, and no multiple bonds.", "method": {"program": "PySCF 2.15.1, in Gaussian basis sets with density fitting. Elements beyond Kr have scalar-relativistic core potentials, and lighter ones no relativity.", "search": "The learned potential OrbMol-v2 searched each molecule's shapes, conformers and spins. It sought the path from random guesses with the bonds half made, and by drawing the free molecules together, and followed each saddle down on both sides. Isomers of one complex are taken to interconvert freely.", "structures": "The lowest few forms of each molecule and the lowest path's saddles were relaxed in ωB97X-D3(BJ), in def2-TZVP with def2-SVP on C and H. So were that path's intermediates, and the reactants' complex and the deepest one where the potential binds them by over 34 kJ/mol, in one whole spin. That functional also gave the harmonic vibrations (by finite differences), the dipoles, the Mayer bond orders and the Hirshfeld charges, whose free atoms are spherical, spin-restricted Hartree–Fock ones.", "energies": "Single points on those structures in def2-TZVPD, with no counterpoise correction. ωB97M-V is the main method, and each molecule has the spin that is lowest in it. Open shells are unrestricted, and so is a singlet saddle, pair's complex or molecule with a partly filled d shell, where ωB97X-D3(BJ) finds that lower. Those states were tested for stability only in that functional, from which the others start. The d⁰ molecules of Cr, Ru and Os were tested too, unless a doubt says otherwise, but are taken as open shells only where all four functionals prefer that by 8 kJ/mol or more, since exact exchange favours it. Other singlet molecules are restricted and untested. r²SCAN has no exact exchange, and usually puts barriers too low. Spin–orbit coupling is left out, but for the levels of free O, OH and halogen atoms, which are from separate first-order PBE0 runs in our DFT code.", "CCSD(T)": "On restricted Hartree–Fock orbitals with a frozen core, in def2-TZVPP, plus MP2's change on going to def2-QZVPP. It isn't extrapolated to a complete basis. Transition metals' outer s and p shells, and the d shells of Ga to Br and In to I, are correlated in these valence bases with no counterpoise correction, which overbinds their saddles and complexes (by up to 26 kJ/mol, or 39%, in a few tests in MP2).", "thermal_terms": "Ideal gases at 1 bar, of rigid rotors with unscaled harmonic vibrations, each in one conformer. The entropy of modes under about 100 cm⁻¹ is damped by Grimme's formula. All the methods share these terms."}, "known_errors": ["Against measurements on small molecules, ωB97M-V missed three of our five marks. Its reaction enthalpies are off by 7 kJ/mol on average (8%) in 27 cases with no transition metal, which passed, and by 20 (24%) in 14 with one, which missed. Its 16 rates of abstraction are off threefold on average, which passed. Its 12 other rates are off twentyfold, and their changes between like cases by 106%, which missed. The worst are its only two of transition metals: Ti(NMe2)4 with NH3 is ten million times too slow, for no known reason, and Fe(CO)4 with H2, which changes spin, 20,000 times too fast. Its 20 activation energies are off by 7 kJ/mol (42%), which missed. In that order CCSD(T), which lacks that Ti case, is off by 6%, 16%, elevenfold, eightfold and 21%. Four more cases have no calculated rate. Nearly all the rates are of silanes and germanes, and none is of Mo, W, Ru, Rh or Ir, nor of an exchange between centres, a silylation, an addition to an oxo or a transfer of O.", "In 47 random cases with a rate, most of them small, a separate search from other random starts gave one over ten times higher in 1 (2%), by 300,000 times, and over ten times lower in 2.", "DFT refines only the potential's lowest saddle for a stage, unless that fails. "], "molecules": {"TaI5": {"spin": "singlet", "reacting_bonds": ["Ta–I 2.61 Å, order 1.26"], "charges_e": ["Ta +0.34"], "dipole_D": 0.01, "symmetry_number": 6}, "Si2H6": {"spin": "singlet", "reacting_bonds": ["Si–Si 2.33 Å, order 0.95"], "charges_e": ["Si +0.20"], "dipole_D": 0.0, "symmetry_number": 6}, "Ta(SiH3)I4": {"spin": "singlet", "reacting_bonds": ["Ta–Si 2.61 Å, order 0.95"], "charges_e": ["Ta +0.29"], "dipole_D": 1.05, "symmetry_number": 2}, "SiH3I": {"spin": "singlet", "reacting_bonds": ["Si–I 2.42 Å, order 1.14"], "charges_e": ["Si +0.28"], "dipole_D": 1.18, "symmetry_number": 3}}, "reaction_enthalpy_at_298_K_kJ_mol": {"ωB97M-V": 12.9, "PW6B95-D3(BJ)": 26.7, "PBE0-D3(BJ)": 24.1, "r²SCAN-D4": 29.2, "CCSD(T)": 25.6, "range": "16.3 kJ/mol, 69% of their mean size", "signs": "agree"}, "of_which_zero_point_kJ_mol": 2.9, "reaction_entropy_at_298_K_J_mol_K": 10.3, "ωB97M-V_reaction_free_energy_at_1_bar_kJ_mol": {"100 °C": 9.0, "200 °C": 7.9, "300 °C": 6.8, "400 °C": 5.8}, "paths": [{"whole_spin": "singlet", "tries": 192, "path": "The lowest found, which DFT didn't confirm whole, so it has no rate. A lower one may exist.", "stages": [{"no_saddle_in_DFT": "The potential has one between the reactants' complex and the products' complex. DFT converged one from it, but its descents didn't reach those minima.", "electronic_energy_of_the_potentials_saddle_over_the_free_reactants_kJ_mol": {"ωB97M-V": 116.4, "PW6B95-D3(BJ)": 91.7, "PBE0-D3(BJ)": 95.5, "r²SCAN-D4": 109.7, "range": "24.7 kJ/mol, 24% of their mean size", "signs": "agree"}}], "lowest_complexes_found": [{"what": "the products' complex", "enthalpy_over_the_free_reactants_at_298_K_kJ_mol": {"ωB97M-V": -1.8, "PW6B95-D3(BJ)": 3.1, "PBE0-D3(BJ)": 2.0, "r²SCAN-D4": 24.7, "range": "26.5 kJ/mol, of values near zero", "signs": "too near zero to tell"}, "entropy_at_298_K_J_mol_K": -150.8, "parting": ["Ta–I 4.30 Å, order 0.04", "Si–Si 4.15 Å, order 0.00"], "forming": ["Ta–Si 2.46 Å, order 1.06", "Si–I 2.44 Å, order 1.06"], "other_bonds_between_the_two": ["Ta–H 2.03 Å, order 0.38", "I–Si 3.05 Å, order 0.25"], "charge_on_the_first_reactants_atoms_e": -0.01}]}], "run_times": ["search over shapes, conformers and spins, with the learned potential OrbMol-v2, 4 runs (5 to 9 atoms): 15 to 27 s each on 4 vCPUs (AMD EPYC, Intel Xeon).", "ωB97X-D3(BJ) relaxations and vibrations, and single points in four functionals, in PySCF, 2 runs (6 to 9 atoms): 1,069 to 4,950 s each on 8 vCPUs (AMD EPYC).", "ωB97X-D3(BJ) relaxations and vibrations, and single points in four functionals, in PySCF, 2 runs (5 to 8 atoms): 50 to 60 s each on 4 vCPUs (AMD EPYC).", "search for a reaction's path, with the learned potential OrbMol-v2, 2 runs (14 atoms): 320 to 587 s each on 16 vCPUs (AMD EPYC).", "ωB97X-D3(BJ) saddle search and vibrations, and single points in four functionals, in PySCF (14 atoms): 25,248 s on 16 vCPUs (AMD EPYC).", "ωB97X-D3(BJ) relaxation of a complex, its vibrations, and single points in four functionals, in PySCF (14 atoms): 2,479 s on 16 vCPUs (Intel Xeon).", "CCSD(T) in a triple-zeta basis, and MP2 in that and a quadruple-zeta one, in PySCF, 2 runs (6 to 9 atoms): 3,998 to 4,068 s each on 32 vCPUs (AMD EPYC).", "CCSD(T) in a triple-zeta basis, and MP2 in that and a quadruple-zeta one, in PySCF, 2 runs (5 to 8 atoms): 39 to 59 s each on 4 vCPUs (AMD EPYC)."]}